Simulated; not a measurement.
{"formula": "Li12PuN6", "space_group": "R-3", "property": "effective masses", "method": {"name": "r²SCAN without spin–orbit coupling or phonons, as the bare bands' conductivity masses, averaged over each edge's carriers at 300 K", "program": "The DFT code and BoltzTraP2 26.3.1"}, "notes": ["A carrier's mass is the harmonic mean over directions.", "The distance to the next band is the least at one k-point, among the states within 0.1 eV of the edge.", "The moments are held in their order, which a real crystal may have lost at 300 K. Another order, even of nearly the same energy, can halve or double a heavy mass.", "In reality an actinide's 5f bands are much changed by spin–orbit coupling and by correlation, which are left out, so the figures for any edge that is made of them are only a rough guide.", "The remaining notes are on the crystal's structure and ground state.", "A partly filled 5f shell has several states in r²SCAN, and a calculation can end in one that is up to 0.1 eV per atom above the lowest, with another gap and another ranking of the magnetic orders.", "r²SCAN puts the filled 5f levels of plutonium too high and the empty ones too low, so the real gap may be much wider than r²SCAN's.", "The ground state's two gaps alone don't show whether spin–orbit coupling has inverted the bands.", "With spin–orbit coupling a gap in r²SCAN is usually too narrow, unless the bands are inverted, so it needn't be nearer the real one than the gap without.", "r²SCAN can choose the wrong magnetic order, or give one to a crystal that really has none."], "caution": "Some of these results are doubtful; see the notes after them.", "structure": {"cell": {"a": 11.112, "c": 5.559}, "sites": [["Li", "18f", 0.0346, 0.1776, 0.3903], ["Li", "18f", 0.0447, 0.5785, 0.6563], ["Pu", "3a", 0, 0, 0], ["N", "18f", 0.0333, 0.1762, 0.7671]], "relaxed_in": "r²SCAN", "starting_structure": "a guess, made by putting other elements into another crystal's structure, and relaxing or resizing it with learned potentials"}, "values": {"electron_mass_mₑ": 14, "electron_masses_by_direction_mₑ": {"in the ab plane": 11, "along c": 31}, "electron_density_of_states_mass_mₑ": 13, "effective_density_of_conduction_states_at_300_K_per_cm3": 1.2e+21, "distance_to_the_next_conduction_band_of_its_spin_eV": 0.0, "hole_mass_mₑ": 36, "hole_masses_by_direction_mₑ": {"in the ab plane": 49, "along c": 23}, "hole_density_of_states_mass_mₑ": 15, "effective_density_of_valence_states_at_300_K_per_cm3": 1.5e+21, "distance_to_the_next_valence_band_of_its_spin_eV": 0.64}, "ground_state": {"method": "r²SCAN", "program": "dft", "energy_above_hull_meV_per_atom": 0, "magnetic_order": "antiferromagnetic"}, "notes_on_the_results": {"notes": ["Spin–orbit coupling, which is left out, takes much of r²SCAN's gap, so the real masses may be far from these, and even several times lighter.", "The gap of these bands, 0.87 eV, is well under HSE06's, 2.16, so their edges may be other states than the real ones, or have other shapes.", "The magnetic cell is twice as large as the crystal's primitive cell. That folds the bands, so the next band can be the same one, brought from another wavevector.", "The remaining notes are on the crystal's structure and ground state.", "The ground state's moments on plutonium are the spins alone, without the orbital moments that spin–orbit coupling brings. The real moments on plutonium, and their order, may be quite different, or they may vanish."], "on_the_method": {"known_error": "We have no test on magnets or on bands as narrow as its electrons' and holes', whose masses depend strongly on the functional, and whose real carriers often hop as small polarons."}}, "run_times": {"this_property": ["r²SCAN single point with band energies, 4 runs (38 atoms, 5×5×5 k-mesh, spin-polarised): from 53 s (bands at 30 k-points) to 3.4 min (bands at 320 k-points) on 16 vCPUs (Intel Xeon), summing to 7.9 min.", "BoltzTraP2, band interpolation and Boltzmann transport (38 atoms, 10 bands, 98 irreducible k-points): 3 s on 4 vCPUs (AMD EPYC).", "Together these used 2.1 vCPU-hours."]}}